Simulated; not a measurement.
{"formula": "SrY2Si2S8", "space_group": "Cc", "property": "effective masses", "method": {"name": "r²SCAN without spin–orbit coupling or phonons, as the bare bands' conductivity masses, averaged over each edge's carriers at 300 K", "program": "The DFT code and BoltzTraP2 26.3.1"}, "notes": ["A carrier's mass is the harmonic mean over directions.", "The distance to the next band is the least at one k-point, among the states within 0.1 eV of the edge.", "Coordinates of k are in the reciprocal axes of the conventional cell.", "The remaining notes are on the crystal's structure and ground state.", "The gap in r²SCAN is typically 20 to 30% too narrow, by our tests."], "caution": "Some of these results are doubtful; see the notes after them.", "values": {"electron_mass_mₑ": 4.4, "electron_masses_by_direction_mₑ": {"along b": 3.1, "at 16° from [10−1]": 4.9, "at 10° from [101]": 6.7}, "electron_density_of_states_mass_mₑ": 8.1, "effective_density_of_conduction_states_at_300_K_per_cm3": 5.8e+20, "conduction_bottom_at": "near k = (0.3, 0.39, −0.3)", "distance_to_the_next_conduction_band_eV": 0.0, "hole_mass_mₑ": 6.4, "hole_masses_by_direction_mₑ": {"at 16° from c": 3.7, "along b": 9.4, "at 16° from the normal to the bc plane": 11}, "hole_density_of_states_mass_mₑ": 8.6, "effective_density_of_valence_states_at_300_K_per_cm3": 6.4e+20, "valence_top_at": "zone-boundary point k = (0.5, 0.5, 0)", "distance_to_the_next_valence_band_eV": 0.0}, "structure": {"cell": {"a": 15.244, "b": 9.079, "c": 10.101, "beta": 120.72}, "sites": [["Sr", "4a", 0, 0.0708, 0], ["Y", "4a", 0.1712, 0.4282, 0.4868], ["Y", "4a", 0.3264, 0.0986, 0.9985], ["Si", "4a", 0.0877, 0.2689, 0.7254], ["Si", "4a", 0.2572, 0.2358, 0.2692], ["S", "4a", 0.0019, 0.2708, 0.4801], ["S", "4a", 0.0067, 0.4047, 0.7957], ["S", "4a", 0.1062, 0.0594, 0.8255], ["S", "4a", 0.1115, 0.3221, 0.1937], ["S", "4a", 0.2369, 0.3472, 0.7951], ["S", "4a", 0.2665, 0.0166, 0.2068], ["S", "4a", 0.3235, 0.3634, 0.1637], ["S", "4a", 0.3341, 0.2437, 0.5143]], "relaxed_in": "r²SCAN", "starting_structure": "a guess, made by putting other elements into another crystal's structure, and relaxing or resizing it with learned potentials"}, "ground_state": {"method": "r²SCAN", "program": "dft", "energy_above_hull_meV_per_atom": 0, "magnetic_order": "none"}, "notes_on_the_results": {"notes": ["HSE06 puts the valence top at Γ, so the holes' masses may differ from these."], "on_the_method": {"known_error": "We have no test on bands as narrow as its electrons' and holes', whose masses depend strongly on the functional, and whose real carriers often hop as small polarons."}}, "run_times": {"this_property": ["r²SCAN single point with band energies, 5 runs (26 atoms, 16 k-points): from 23 s (bands at 30 k-points) to 3.5 min (bands at 320 k-points) on 16 vCPUs (AMD EPYC), summing to 10 min.", "r²SCAN single point with band energies (26 atoms, 16 k-points, bands at 1 k-point): 17 s on 4 vCPUs (AMD EPYC).", "BoltzTraP2, band interpolation and Boltzmann transport (26 atoms, 11 bands, 429 irreducible k-points): 4 s on 4 vCPUs (Intel Xeon).", "Together these used 2.7 vCPU-hours."]}}